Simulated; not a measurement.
{"material": "Fd-3m MgAl₂O₄(100) on P4mm PbTiO₃(100)", "family": "junctions of semiconductors and insulators", "design": {"substrate": "PbTiO3", "film": "MgAl2O4", "fit": 1}, "method": "One abrupt interface between two stoichiometric slabs in vacuum, at 0 K, with the film strained to the substrate. Indices are on the axes of each space group's standard setting. Each crystal was relaxed beforehand in r²SCAN+rVV10 in VASP. The learned potential PET-MAD ranked its faces and endings, and with D3 chose the arrangement, and but for magnetic metals and some other magnets set the film's thinning and inner displacements and each slab's far face, which DFT holds as they are. r²SCAN+rVV10 in our DFT code (PAW, 480 eV, dipole correction) relaxed up to 6 Å on each side of the interface, and the same atoms of each slab alone, for up to three pairs of endings. The values are those of the pair with the highest work of separation less the cost of its two cuts, which is the potential's less what the bare slabs gain in DFT. That pair's bare film is then compared, by its shape, with a table, made once beforehand, of the substrates that this library's calculations relaxed for the same cut of its face. Here the most like of them lies clearly above the lowest in a cell that tiles this one, of those with no more paired anions. So the film is also started from that lowest slab, strained to fit, and relaxed and run in the same way as the search's. It ends 0.81 J/m² lower, so the work of separation, the film's bare levels and the dipole are that film's. The field that carries the film's band edges to the interface in the joined cell is still fitted with the search's own film. Band edges are those of the unstrained bulk crystals in HSE06, plus any spin–orbit shift, lined up by the atoms' potentials in each slab's middle, and followed to the interface along any field there. The spin–orbit shifts of PbTiO₃ are HSE06's own, on that build. They're how far the whole zone's edges move, against the mean potential, when the coupling is turned on.", "check_against_measurements": {"summary": "The valence offsets were compared with published measurements on 103 pairs, whatever face was measured, and the conduction offsets on 40, many of them derived from measured gaps. They were 0.91 and 0.93 eV off (root mean square). Half of the valence offsets were within 0.38 eV, but 19 missed by over 1 eV, and the worst by 3.9 eV. Sorted afterwards, those with a face that is said to be made neutral by a partly filled plane, or with a warning of a field, did no better than predicting no change, and those with a gap of over 6 eV were about 1.2 eV off. The work and the dipole are unchecked. About a fifth of the library was added after this comparison: most of its magnets, ordered alloys and semimetals, every crystal of over 24 atoms, and those with Pr, Nd or a noble gas.", "properties": {"valence offset": {"bar": "missed, with a mean error in a change of 0.92 eV, against a bar of 0.35 and 1.76 for predicting no change", "least_change_taken_as_resolved": "0.95 eV"}, "conduction offset": {"bar": "missed, with a mean error in a change of 0.70 eV, against a bar of 0.35 and 1.42 for predicting no change", "least_change_taken_as_resolved": "0.95 eV"}}}, "known_limit": "Our DFT code often warns that a k-mesh, which is shifted off Γ, lacks the crystal's symmetry. For 107 bulk crystals with that warning, the HSE06 gaps were within 0.1 eV of VASP's. Its effect on the slabs is untested.", "warnings": ["Nothing tests how far the two crystals would react in time, or whether this interface could be grown. Other faces, endings or oxygen contents can give very different values."], "caution": "Some of these results are doubtful; see the notes after them.", "substrate": {"formula": "PbTiO3", "space_group": "P4mm", "lattice_lengths_A": [3.895, 3.895, 4.133], "face": "(100)", "cells_in_the_ending": 1, "outer_planes_before_relaxing": "TiO₂, PbO at 1.9 Å", "on_the_relaxed_bare_face": "each element's outermost atom lies at a depth of 0.0 Å for O, 0.2 Å for Ti and 1.8 Å for Pb", "hse06_gap_eV": 2.84, "r2scan_rvv10_gap_without_spin_orbit_coupling_eV": 2.0, "spin_orbit_coupling_included": true, "bare_ionisation_energy_eV": 6.12, "bare_electron_affinity_eV": 3.27}, "film": {"formula": "MgAl2O4", "space_group": "Fd-3m", "lattice_lengths_A": [8.062, 8.062, 8.062], "face": "(100)", "cells_in_the_ending": 1, "outer_planes_before_relaxing": "AlO₂, Mg at 1.1 Å, Al₂O₄ at 2.1 Å (the cut goes through a plane of Al₂O₄, and leaves it partly filled, with AlO₂)", "on_the_relaxed_bare_face": "each element's outermost atom lies at a depth of 0.0 Å for O, 1.0 Å for Al and 1.2 Å for Mg", "note": "The lattice lengths are the unstrained crystal's, and the bare levels the strained film's.", "hse06_gap_eV": 7.27, "r2scan_rvv10_gap_without_spin_orbit_coupling_eV": 6.22, "spin_orbit_coupling_included": false, "bare_ionisation_energy_eV": 9.03, "bare_electron_affinity_eV": 1.76}, "fit": "1 cell of MgAl₂O₄(100) on 2 of PbTiO₃(100), with [01-1] along [011], in 32.2 Å² and 113 atoms; the film is strained by +2.5% and −3.4% in the plane and +0.7% along its normal", "values": {"valence_offset_eV": null, "conduction_offset_eV": null, "work_of_separation_J_per_m2": null, "shortest_distance_across_A": null, "interface_dipole_eV": null, "alignment": null}, "standard_errors": {}, "definitions": {"valence_offset_eV": "The film's valence edge less the substrate's.", "conduction_offset_eV": "The film's conduction edge less the substrate's.", "work_of_separation_J_per_m2": "The energy to part the interface into two relaxed slabs, with the film still strained.", "shortest_distance_across_A": "The shortest distance between an atom of the substrate and one of the film.", "interface_dipole_eV": "How far joining raises the film's levels against the substrate's, from where a common vacuum level puts them."}, "search": ["PbTiO₃ ends, before relaxing and in one cell of its face, in TiO₂, PbO at 1.9 Å", "MgAl₂O₄ ends, before relaxing and in one cell of its face, in AlO₂, Mg at 1.1 Å, Al₂O₄ at 2.1 Å (the cut goes through a plane of Al₂O₄, and leaves it partly filled, with AlO₂)"], "other_endings": null, "bonding": null, "structure": {"cell_A": [[3.895, 4.133, 0.0], [-3.895, 4.133, 0.0], [0.0, 0.0, 51.2]], "symbols": "Pb O Ti O O Pb O Ti O O Pb O Ti O O Pb O Ti O O Pb O Ti O O Pb O Ti O O Pb O Ti O O Pb O Ti O O Pb O Ti O O Pb O Ti O O O Al O Mg O O Al Al O O Mg O O Al Al O O Mg O O Al Al O O Mg O O Al Al O O Mg O O Al Al O O Mg O O Al Al O O Mg O O Al Al O O Mg O O Al Al O O Mg O Al O", "substrate_atoms": 50, "positions_from_the_learned_potential_A": [[0.01, 8.09, 6.75], [1.95, 2.58, 6.74], [1.95, 2.21, 8.58], [-1.95, 4.57, 8.6], [-0.0, 2.58, 8.62], [0.01, 8.25, 10.61], [1.94, 2.56, 10.59], [1.95, 2.23, 12.52], [-1.95, 4.58, 12.52], [0.0, 2.54, 12.52], [-0.0, 0.02, 14.47], [1.95, 2.54, 14.47], [1.95, 2.23, 16.42], [-1.95, 4.58, 16.42], [0.0, 2.54, 16.42], [-0.0, 0.02, 18.36], [1.95, 2.54, 18.36], [1.92, 2.21, 20.34], [-1.96, 4.58, 20.22], [0.01, 2.57, 20.28], [3.87, 4.12, 22.22], [1.88, 2.33, 22.33], [1.68, 2.48, 24.34], [-2.63, 4.97, 25.13], [-0.08, 2.95, 24.21], [0.01, 3.96, 6.75], [-1.95, 2.58, 6.74], [-1.94, 2.21, 8.58], [1.94, 4.57, 8.6], [-0.0, 6.71, 8.62], [0.01, 4.12, 10.61], [-1.95, 2.56, 10.59], [-1.95, 2.23, 12.52], [1.95, 4.58, 12.52], [-0.0, 6.68, 12.52], [-0.0, 4.15, 14.47], [-1.95, 2.54, 14.47], [-1.95, 2.23, 16.42], [1.95, 4.58, 16.42], [-0.0, 6.68, 16.42], [-0.0, 4.15, 18.36], [-1.95, 2.54, 18.36], [-1.94, 2.26, 20.3], [1.97, 4.6, 20.38], [-0.01, 6.66, 20.34], [-0.01, 4.27, 22.18], [-1.87, 2.71, 22.2], [-1.89, 2.14, 24.08], [2.04, 4.55, 23.82], [0.08, 6.71, 24.08], [-1.58, 5.9, 44.46], [1.93, 3.23, 43.83], [1.31, 4.81, 43.92], [-0.67, 4.73, 43.3], [0.03, 1.13, 42.21], [2.29, 3.42, 42.09], [2.09, 5.48, 42.2], [0.23, 7.62, 41.84], [0.25, 5.69, 41.83], [-1.81, 3.31, 42.13], [1.12, 2.25, 41.04], [0.37, 7.46, 40.04], [2.13, 5.65, 40.15], [-1.66, 3.4, 39.99], [0.26, 5.48, 39.99], [0.2, 3.53, 39.89], [-1.62, 5.33, 39.87], [3.14, 4.48, 38.98], [0.19, 5.34, 38.08], [-1.61, 3.54, 38.08], [-1.68, 5.47, 37.97], [0.27, 3.4, 37.97], [0.34, 1.47, 37.85], [2.14, 3.27, 37.85], [1.24, 6.5, 36.95], [0.34, 3.27, 36.06], [-1.75, 5.61, 36.06], [2.21, 3.4, 35.94], [0.27, 1.34, 35.94], [0.2, 7.67, 35.82], [2.28, 5.33, 35.82], [-0.71, 4.44, 34.93], [0.19, 1.2, 34.03], [2.29, 3.54, 34.03], [2.21, 5.47, 33.91], [0.27, 7.53, 33.91], [0.34, 5.6, 33.79], [-1.75, 3.27, 33.79], [1.24, 2.37, 32.89], [0.34, 7.4, 32.0], [2.15, 5.61, 32.0], [-1.68, 3.4, 31.88], [0.27, 5.47, 31.88], [0.2, 3.54, 31.76], [-1.61, 5.33, 31.76], [3.15, 4.42, 30.86], [0.2, 5.33, 29.97], [-1.62, 3.52, 29.96], [-1.66, 5.46, 29.86], [0.27, 3.42, 29.86], [0.36, 1.49, 29.83], [2.15, 3.22, 29.72], [1.21, 6.48, 28.77], [0.27, 3.22, 27.87], [-1.76, 5.57, 27.94], [2.18, 3.41, 27.77], [0.2, 1.33, 28.03], [0.31, 7.8, 27.59], [2.34, 5.2, 27.93], [-1.12, 4.11, 26.73], [2.4, 3.2, 25.95], [0.28, 7.61, 25.7], [-2.04, 2.59, 25.86]], "relaxed_positions_A": [[0.01, 8.09, 6.75], [1.95, 2.58, 6.74], [1.95, 2.21, 8.58], [-1.95, 4.57, 8.6], [-0.0, 2.58, 8.62], [0.01, 8.25, 10.61], [1.94, 2.56, 10.59], [1.95, 2.23, 12.52], [-1.95, 4.58, 12.52], [0.0, 2.54, 12.52], [0.0, 0.02, 14.47], [1.95, 2.54, 14.47], [1.95, 2.23, 16.42], [-1.95, 4.58, 16.42], [0.0, 2.54, 16.42], [0.0, 0.02, 18.36], [1.95, 2.54, 18.36], [1.92, 2.21, 20.34], [-1.96, 4.58, 20.22], [0.01, 2.57, 20.27], [3.88, 4.13, 22.21], [1.88, 2.32, 22.33], [1.68, 2.49, 24.34], [-2.66, 4.97, 25.12], [-0.08, 2.98, 24.21], [0.01, 3.96, 6.75], [-1.95, 2.58, 6.74], [-1.94, 2.21, 8.58], [1.94, 4.57, 8.6], [-0.0, 6.71, 8.62], [0.01, 4.12, 10.61], [-1.95, 2.56, 10.59], [-1.95, 2.23, 12.52], [1.95, 4.58, 12.52], [0.0, 6.68, 12.52], [0.0, 4.15, 14.47], [-1.95, 2.54, 14.47], [-1.95, 2.23, 16.42], [1.95, 4.58, 16.42], [0.0, 6.68, 16.42], [0.0, 4.15, 18.36], [-1.95, 2.54, 18.36], [-1.93, 2.26, 20.3], [1.97, 4.6, 20.39], [-0.01, 6.65, 20.33], [-0.01, 4.3, 22.18], [-1.87, 2.7, 22.2], [-1.88, 2.15, 24.08], [2.04, 4.54, 23.83], [0.08, 6.69, 24.09], [-1.58, 5.89, 44.48], [1.93, 3.22, 43.85], [1.31, 4.8, 43.94], [-0.67, 4.72, 43.31], [0.03, 1.12, 42.23], [2.29, 3.41, 42.1], [2.09, 5.47, 42.22], [0.23, 7.6, 41.85], [0.25, 5.68, 41.84], [-1.81, 3.3, 42.15], [1.12, 2.24, 41.05], [0.37, 7.45, 40.05], [2.13, 5.64, 40.17], [-1.66, 3.39, 40.0], [0.26, 5.47, 40.01], [0.2, 3.52, 39.91], [-1.62, 5.32, 39.89], [3.14, 4.47, 38.99], [0.19, 5.32, 38.1], [-1.61, 3.52, 38.1], [-1.68, 5.46, 37.98], [0.26, 3.39, 37.98], [0.34, 1.46, 37.87], [2.14, 3.26, 37.87], [1.24, 6.49, 36.97], [0.33, 3.25, 36.07], [-1.75, 5.6, 36.07], [2.21, 3.39, 35.95], [0.27, 1.33, 35.95], [0.2, 7.66, 35.84], [2.28, 5.32, 35.84], [-0.71, 4.42, 34.94], [0.19, 1.19, 34.04], [2.29, 3.52, 34.04], [2.21, 5.46, 33.93], [0.26, 7.52, 33.93], [0.34, 5.59, 33.81], [-1.76, 3.26, 33.81], [1.24, 2.36, 32.91], [0.33, 7.39, 32.01], [2.14, 5.6, 32.02], [-1.68, 3.39, 31.9], [0.27, 5.46, 31.9], [0.2, 3.53, 31.78], [-1.61, 5.32, 31.78], [3.16, 4.41, 30.88], [0.2, 5.32, 29.98], [-1.62, 3.51, 29.97], [-1.66, 5.45, 29.87], [0.27, 3.41, 29.87], [0.36, 1.48, 29.83], [2.15, 3.22, 29.72], [1.22, 6.47, 28.78], [0.27, 3.21, 27.88], [-1.77, 5.56, 27.95], [2.18, 3.39, 27.78], [0.19, 1.33, 28.03], [0.3, 7.78, 27.59], [2.33, 5.2, 27.92], [-1.1, 4.12, 26.72], [2.4, 3.18, 25.95], [0.28, 7.6, 25.71], [-2.04, 2.6, 25.86]], "largest_force_eV_per_A": 0.03}, "notes_on_the_results": {"warnings": ["MgAl₂O₄'s bare levels, and so the dipole, are those of its partly filled plane, and may be far from a real surface's. So may the line-up, where the crystals hardly bond.", "The joined cell has rearranged, moving an atom of O in PbTiO₃ by 1.2 Å, and another search could end elsewhere.", "Alone, the slab of MgAl₂O₄ has rearranged, moving an atom of O by 2.8 Å. Its bare levels are that slab's, and the work is measured against it.", "The joined cell is the search's own, and wasn't started again from the lower bare film, so it may not be the lowest. A lower one would have a higher work, and could have another line-up and dipole.", "The comparison with measurements had each search's own bare slabs and joined cell, so it doesn't test a work that is found this way.", "The comparison with measurements had no search of the whole zone, and took every spin–orbit shift from r²SCAN, so it doesn't test how the edges of PbTiO₃ are found here."], "why_null": "Values of valence_offset_eV, conduction_offset_eV, work_of_separation_J_per_m2, shortest_distance_across_A, interface_dipole_eV, alignment, other_endings and bonding that aren't known to be sound are left out."}, "run_times": ["structure search with the learned potential PET-MAD and D3 (113 atoms): 314 s on 16 vCPUs (AMD EPYC).", "r²SCAN+rVV10 potentials and edges of a bulk crystal in our DFT code, 2 runs (5 to 14 atoms): 4 s each on 16 vCPUs (AMD EPYC).", "HSE06 band edges of a bulk crystal in our DFT code, 2 runs (5 to 14 atoms): 10 to 11 s each on 16 vCPUs (AMD EPYC, Intel Xeon).", "r²SCAN+rVV10 relaxation of a slab in our DFT code, 5 runs (50 to 113 atoms): 34 to 375 s each on 16 vCPUs (AMD EPYC).", "r²SCAN+rVV10 single point of a slab in our DFT code, 5 runs (50 to 113 atoms): 17 to 119 s each on 16 vCPUs (AMD EPYC).", "r²SCAN+rVV10 relaxation of the film that starts from the table's slab in our DFT code (63 atoms): 100 s on 16 vCPUs (Intel Xeon).", "r²SCAN+rVV10 single point of the film that starts from the table's slab in our DFT code (63 atoms): 110 s on 16 vCPUs (Intel Xeon).", "HSE06 band edges of PbTiO₃, at listed points and over the zone, in our DFT code (5 atoms): 12 s on 16 vCPUs (AMD EPYC).", "HSE06 band edges of PbTiO₃ over the zone, without and with spin–orbit coupling, each started from r²SCAN, in our DFT code (5 atoms): 39 s on 16 vCPUs (Intel Xeon).", "HSE06 band edges of MgAl₂O₄, at listed points and over the zone, in our DFT code (14 atoms): 17 s on 16 vCPUs (AMD EPYC)."]}